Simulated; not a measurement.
{"formula": "La5NiZn2", "space_group": "Pbam", "property": "magnetic ground state among collinear orders", "method": {"name": "r²SCAN", "program": "dft", "known_error": "On metals of V to Ni other than oxides and halides in our tests, it told rightly whether a magnet has a net moment or is an antiferromagnet in 82 of 96, made strong magnets' net moments 14% too large on average, and gave moments to 13 of 22 that have no magnetic order. Its competing phases and elements may have used any of our builds. Put on one zero, their energies agreed within 0.13 meV per atom in nine of ten, but about one magnetic run in fifty ended in another state."}, "values": {"magnetic_order": "none", "kind_of_order_is_decided_in_this_method": true, "net_moment_μB_per_formula_unit": 0.0}, "structure": {"cell": {"a": 7.977, "b": 11.504, "c": 5.046}, "sites": [["La", "2a", 0, 0, 0], ["La", "4g", 0.1484, 0.3066, 0], ["La", "4h", 0.1691, 0.5975, 0.5], ["Ni", "2c", 0, 0.5, 0], ["Zn", "4h", 0.071, 0.8568, 0.5]], "relaxed_in": "r²SCAN", "starting_structure": "a guess, made by putting other elements into a known structure and scaling its cell"}, "ground_state": {"method": "r²SCAN", "program": "dft", "energy_above_hull_meV_per_atom": 30}, "notes_on_the_results": {"notes": ["No lower state came from starting with parallel spins."]}}